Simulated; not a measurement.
{"material": "Pm-3m RuAl(110) on Ia-3 La₂O₃(110)", "family": "metals on semiconductors and insulators", "design": {"substrate": "La2O3 Ia-3", "film": "RuAl", "fit": 1}, "method": "One abrupt interface between two stoichiometric slabs in vacuum, at 0 K, with the film strained to the substrate. Indices are on the axes of each space group's standard setting. Each crystal was relaxed beforehand in r²SCAN+rVV10 in VASP. The learned potential PET-MAD ranked its faces and endings, and with D3 chose the arrangement, and but for magnetic metals and some other magnets set the film's thinning and inner displacements and each slab's far face, which DFT holds as they are. r²SCAN+rVV10 in our DFT code (PAW, 480 eV, dipole correction) relaxed up to 6 Å on each side of the interface, and the same atoms of each slab alone, for up to three pairs of endings. The values are those of the pair with the highest work of separation less the cost of its two cuts, which is the potential's less what the bare slabs gain in DFT. Band edges are those of the unstrained bulk crystals in HSE06, plus any spin–orbit shift from r²SCAN in VASP, lined up by the atoms' potentials in each slab's middle, and followed to the interface along any field there.", "check_against_measurements": {"summary": "The barriers were compared with published measurements on 249 pairs, whatever face was measured and with a pair's two barriers related by its measured gap, and were 0.45 eV off for electrons and 0.53 for holes (root mean square), with the largest misses on wide gaps. Their differences between two substrates under one metal beat predicting none, though for electrons only narrowly without the gaps of over 5 eV, but those between two metals on one substrate didn't: they were 0.44 eV off against 0.38, though 70% of those measured at 0.2 eV or more had the right sign. The works were compared with those of 62 pairs, mostly from liquid drops on ceramics or glass and then raised by 28% (the median by which the solid metals' calculated surface energies exceed their liquids' measured surface tensions), and were 0.76 J/m² too high on average, most of all on nitrides, SiC and diamond, and their differences were worse than predicting none (1.04 against 0.54 J/m²). The dipole is unchecked. Where two metals' barriers were calculated to differ by 0.65 eV or more, the measured difference was typically a third of that, so a ranking of metals is the calculation's, and may not hold in real contacts. The 25 electron barriers that were calculated at 0.6 eV or less, with 1.5 eV or more for holes, were 0.5 eV too low on average. About a fifth of the library was added after this comparison: most of its magnets, ordered alloys and semimetals, every crystal of over 24 atoms, and those with Pr, Nd or a noble gas. Eleven electron barriers with those metals, seven of them Cr's, were then 0.77 eV off, or 0.43 without Cr on BN, which was 2.2 eV too low. Three more were stopped unfinished.", "properties": {"electron barrier": {"bar": "missed, with an error in a change of substrate of 0.63 eV, against a bar of 0.40 and 1.31 for predicting no change", "least_change_taken_as_resolved": "0.65 eV"}, "hole barrier": {"bar": "missed, with an error in a change of substrate of 0.80 eV, against a bar of 0.40 and 1.71 for predicting no change", "least_change_taken_as_resolved": "0.8 eV"}}, "failed": {"a barrier's change between two metals on one substrate": "an error of 0.44 eV, against a bar of 0.40 and 0.38 for predicting no change", "work of separation": "an error in a change of 1.04 J/m², against a bar of 0.45 and 0.54 for predicting no change"}}, "known_limit": "Against measurements of liquid metals on crystals with a gap, this method's works of separation did worse than predicting no change. They are those of ideal, clean faces, and can be many times the measured ones, above all on diamond, SiC and nitrides.", "warnings": ["Only those faces of La₂O₃ that have small cells were tried, so it may have one of lower energy.", "Nothing tests how far the two crystals would react in time, or whether this interface could be grown. Other faces, endings or oxygen contents can give very different values."], "substrate": {"formula": "La2O3", "space_group": "Ia-3", "lattice_lengths_A": [11.335, 11.335, 11.335], "face": "(110)", "cells_in_the_ending": 1, "outer_planes_before_relaxing": "LaO₃, La₃O₃ at 0.4 Å, La₃O₄ at 2.2 Å, LaO₂ at 2.5 Å", "on_the_relaxed_bare_face": "each element's outermost atom lies at a depth of 0.0 Å for O and 0.1 Å for La", "hse06_gap_eV": 4.91, "r2scan_rvv10_gap_without_spin_orbit_coupling_eV": 3.78, "spin_orbit_coupling_included": true, "bare_ionisation_energy_eV": 5.17, "bare_electron_affinity_eV": 0.26}, "film": {"formula": "RuAl", "space_group": "Pm-3m", "lattice_lengths_A": [2.979, 2.979, 2.979], "face": "(110)", "cells_in_the_ending": 1, "outer_planes_before_relaxing": "RuAl, RuAl at 2.1 Å", "on_the_relaxed_bare_face": "each element's outermost atom lies at a depth of 0.0 Å for Al and 0.0 Å for Ru", "note": "The lattice lengths are the unstrained crystal's, and the bare levels the strained film's.", "bare_work_function_eV": 4.89}, "fit": "8 cells of RuAl(110) on 1 of La₂O₃(110), with [1-1-1] along [1-1-1], in 90.8 Å² and 196 atoms; the film is strained by −4.9% and −4.9% in the plane and +3.5% along its normal", "values": {"electron_barrier_eV": 2.09, "hole_barrier_eV": 2.82, "work_of_separation_J_per_m2": 1.41, "shortest_distance_across_A": 1.77, "interface_dipole_eV": 2.54}, "standard_errors": {"work_of_separation_J_per_m2": 0.01, "interface_dipole_eV": 0.06}, "definitions": {"electron_barrier_eV": "The substrate's conduction edge less the Fermi level.", "hole_barrier_eV": "The Fermi level less the substrate's valence edge.", "work_of_separation_J_per_m2": "The energy to part the interface into two relaxed slabs, with the film still strained.", "shortest_distance_across_A": "The shortest distance between an atom of the substrate and one of the film.", "interface_dipole_eV": "How far joining raises the film's levels against the substrate's, from where a common vacuum level puts them.", "standard_errors": "Rough allowances for tied endings, a field in a slab, charge in r²SCAN's bands or a semimetal's gap on the k-mesh. They aren't statistical, and leave out the method's own error."}, "search": ["the learned potential PET-MAD, with D3's dispersion, relaxed 32 placings of 2 pairs of endings, and has a work of separation of 1.41 J/m² for this one", "La₂O₃ ends, before relaxing and in one cell of its face, in LaO₃, La₃O₃ at 0.4 Å, La₃O₄ at 2.2 Å, LaO₂ at 2.5 Å", "RuAl ends, before relaxing and in one cell of its face, in RuAl, RuAl at 2.1 Å"], "other_endings": ["in the same DFT with La₂O₃ ending in La₃O₄, LaO₂ at 0.4 Å, LaO₃ at 2.0 Å, La₃O₃ at 2.4 Å, which ranks 0.01 J/m² behind: electron barrier 2.10 eV, hole barrier 2.81 eV, dipole +2.66 eV and work of separation 1.40 J/m², with a bare ionisation energy of 5.04 eV for La₂O₃ and Al–O nearest across (its joined cell's furthest atom, of Al, moved 1.13 Å)", "another pair of endings ties with the first, in this ranking or in the potential's alone, so its values could have come first"], "bonding": "shortest distance across 1.77 Å (Al–O, the film's atom first); contacts within 1.17 times their covalent radii and 0.7 Å of both atoms' shortest: Al–O 3.3 per nm² at 1.77–1.78 Å, Ru–La 5.5 per nm² at 3.13–3.92 Å, Al–La 4.4 per nm² at 3.53–3.70 Å", "structure": {"cell_A": [[9.816, 0.0, 0.0], [-3.272, 9.255, 0.0], [0.0, 0.0, 44.8]], "symbols": "La O O O La La O O O La O La O O La La O O La O La O O O La La O O O La O La O O La La O O La O La O O O La La O O O La O La O O La La O O La O La O O O La La O O O La O La O O La La O O La O La O O O La La O O O La O La O O La La O O La O Ru Al Ru Al Ru Al Ru Al Ru Al Ru Al Ru Al Ru Al Ru Al Ru Al Ru Al Ru Al Ru Al Ru Al Ru Al Ru Al Ru Al Ru Al Ru Al Ru Al Ru Al Ru Al Ru Al Ru Al Ru Al Ru Al Ru Al Ru Al Ru Al Ru Al Ru Al Ru Al Ru Al Ru Al Ru Al Ru Al Ru Al Ru Al Ru Al Ru Al Ru Al Ru Al Ru Al Ru Al Ru Al Ru Al Ru Al Ru Al", "substrate_atoms": 100, "positions_from_the_learned_potential_A": [[1.87, 5.61, 6.53], [5.87, 8.56, 6.62], [5.57, 0.93, 6.58], [4.21, 5.54, 6.71], [4.71, 3.2, 6.77], [-1.84, 7.83, 6.73], [6.94, 3.51, 7.02], [2.18, 3.46, 6.93], [-0.43, 5.98, 6.82], [7.86, 1.27, 6.93], [-0.83, 9.18, 8.24], [4.75, 7.07, 8.32], [2.24, 6.88, 8.41], [-0.58, 2.4, 8.55], [-1.57, 4.6, 8.55], [1.6, 9.25, 8.6], [7.16, 6.83, 8.65], [4.27, 2.35, 8.88], [1.77, 2.19, 8.86], [7.27, 0.12, 8.89], [-1.45, 7.96, 10.44], [7.11, 3.47, 10.47], [4.34, 5.98, 10.46], [-0.54, 5.66, 10.58], [1.82, 6.04, 10.64], [8.34, 1.43, 10.64], [2.22, 3.69, 10.71], [0.87, 8.36, 10.77], [0.89, 0.88, 10.79], [4.74, 3.62, 10.84], [4.17, 9.25, 12.32], [7.99, 4.76, 12.39], [-2.49, 7.17, 12.41], [4.06, 2.02, 12.53], [4.91, 6.94, 12.62], [1.64, 2.31, 12.62], [-0.78, 2.61, 12.71], [2.49, 6.72, 12.83], [1.82, 9.12, 12.85], [5.65, 4.64, 12.92], [8.37, 1.02, 14.39], [2.38, 3.73, 14.46], [-0.9, 5.52, 14.48], [1.04, 0.95, 14.55], [-1.82, 7.83, 14.62], [4.72, 3.21, 14.62], [0.55, 8.24, 14.69], [5.5, 7.94, 14.76], [5.99, 1.17, 14.78], [1.45, 5.92, 14.85], [5.76, 4.56, 16.32], [1.45, 2.45, 16.4], [8.77, 2.27, 16.41], [2.72, 7.07, 16.53], [4.91, 0.0, 16.62], [-1.64, 4.63, 16.62], [3.82, 2.18, 16.71], [-2.23, 6.98, 16.84], [5.09, 6.81, 16.85], [0.78, 4.7, 16.92], [5.09, 3.34, 18.4], [0.55, 8.09, 18.47], [1.04, 1.32, 18.49], [5.99, 1.01, 18.56], [8.37, 1.42, 18.63], [1.82, 6.05, 18.63], [5.5, 8.3, 18.7], [7.44, 3.73, 18.77], [4.17, 5.53, 18.79], [-1.82, 8.23, 18.86], [0.88, 4.62, 20.3], [4.72, 0.13, 20.42], [4.04, 2.53, 20.38], [7.33, 6.64, 20.54], [1.63, 2.31, 20.63], [4.92, 6.94, 20.64], [2.51, 7.25, 20.68], [9.02, 2.08, 20.81], [-1.44, 4.51, 20.84], [-0.91, 9.25, 20.88], [1.84, 5.69, 22.4], [5.63, 8.31, 22.54], [5.63, 0.93, 22.5], [4.35, 5.59, 22.54], [4.73, 3.25, 22.6], [-1.8, 7.85, 22.66], [7.1, 3.66, 22.7], [2.28, 3.34, 22.71], [-0.56, 5.77, 22.8], [8.0, 1.27, 22.85], [2.54, 0.13, 24.01], [4.68, 7.07, 24.43], [2.37, 7.13, 24.12], [-0.44, 2.58, 24.19], [-1.57, 4.54, 24.54], [1.55, 9.22, 24.58], [7.16, 6.77, 24.7], [4.27, 2.47, 24.79], [1.75, 2.15, 24.68], [7.34, 0.13, 24.9], [6.76, 6.07, 38.27], [4.3, 6.07, 38.26], [5.12, 7.23, 36.1], [5.94, 4.92, 36.11], [6.76, 6.07, 33.95], [4.3, 6.07, 33.94], [5.12, 7.23, 31.79], [5.94, 4.92, 31.74], [6.77, 6.1, 29.57], [4.31, 6.08, 29.65], [5.16, 7.36, 27.55], [5.95, 4.99, 27.42], [1.85, 6.07, 38.27], [-0.6, 6.07, 38.26], [0.21, 7.23, 36.1], [1.03, 4.92, 36.11], [1.85, 6.07, 33.95], [-0.61, 6.07, 33.94], [0.22, 7.23, 31.78], [1.03, 4.92, 31.78], [1.85, 6.08, 29.6], [-0.6, 6.06, 29.67], [0.09, 7.18, 27.49], [1.07, 4.89, 27.44], [5.12, 3.76, 38.27], [2.67, 3.76, 38.26], [3.48, 4.92, 36.1], [4.3, 2.6, 36.11], [5.12, 3.76, 33.95], [2.67, 3.76, 33.94], [3.48, 4.92, 31.78], [4.3, 2.61, 31.77], [5.11, 3.75, 29.56], [2.67, 3.78, 29.65], [3.53, 4.92, 27.48], [4.43, 2.72, 26.53], [8.4, 1.45, 38.27], [5.94, 1.45, 38.26], [6.76, 2.6, 36.1], [7.58, 0.29, 36.11], [8.39, 1.45, 33.95], [5.94, 1.45, 33.94], [6.76, 2.6, 31.78], [7.57, 0.29, 31.77], [8.38, 1.43, 29.55], [5.94, 1.46, 29.66], [6.76, 2.65, 27.52], [7.51, 0.4, 26.65], [0.22, 3.76, 38.27], [7.58, 3.76, 38.26], [-1.42, 4.92, 36.1], [-0.61, 2.6, 36.11], [0.21, 3.76, 33.95], [7.57, 3.76, 33.94], [-1.42, 4.91, 31.78], [-0.61, 2.6, 31.76], [0.22, 3.75, 29.6], [7.57, 3.77, 29.66], [-1.41, 4.96, 27.49], [-0.54, 2.56, 27.41], [3.49, 1.45, 38.27], [1.03, 1.45, 38.26], [1.85, 2.6, 36.1], [2.67, 0.29, 36.11], [3.48, 1.45, 33.95], [1.03, 1.45, 33.94], [1.85, 2.6, 31.78], [2.67, 0.29, 31.76], [3.49, 1.46, 29.6], [1.02, 1.43, 29.64], [2.0, 2.58, 27.53], [2.61, 0.22, 27.42], [3.49, 8.39, 38.27], [1.03, 8.39, 38.26], [5.12, 0.29, 36.1], [2.67, 7.23, 36.11], [3.48, 8.39, 33.95], [1.03, 8.39, 33.94], [5.12, 0.29, 31.77], [2.67, 7.24, 31.76], [3.5, 8.41, 29.55], [1.02, 8.38, 29.64], [5.07, 0.41, 27.54], [2.6, 7.27, 27.43], [-1.42, 8.39, 38.27], [5.94, 8.39, 38.26], [0.21, 0.29, 36.1], [-2.24, 7.23, 36.11], [-1.42, 8.39, 33.95], [5.94, 8.39, 33.94], [0.22, 0.3, 31.79], [-2.24, 7.23, 31.79], [-1.43, 8.37, 29.6], [5.94, 8.39, 29.74], [0.15, 0.13, 27.53], [-2.27, 7.21, 26.39]], "relaxed_positions_A": [[1.87, 5.61, 6.53], [5.87, 8.56, 6.62], [5.57, 0.93, 6.58], [4.21, 5.54, 6.71], [4.71, 3.2, 6.77], [-1.84, 7.83, 6.73], [6.94, 3.51, 7.02], [2.18, 3.46, 6.93], [-0.43, 5.98, 6.82], [7.86, 1.27, 6.93], [-0.83, 9.18, 8.24], [4.75, 7.07, 8.32], [2.24, 6.88, 8.41], [-0.58, 2.4, 8.55], [-1.57, 4.6, 8.55], [1.6, 9.25, 8.6], [7.16, 6.83, 8.65], [4.27, 2.35, 8.88], [1.77, 2.19, 8.86], [7.27, 0.12, 8.89], [-1.45, 7.96, 10.44], [7.11, 3.47, 10.47], [4.34, 5.98, 10.46], [-0.54, 5.66, 10.58], [1.82, 6.04, 10.64], [8.34, 1.43, 10.64], [2.22, 3.69, 10.71], [0.87, 8.36, 10.77], [0.89, 0.88, 10.79], [4.74, 3.62, 10.84], [4.17, 9.25, 12.32], [7.99, 4.76, 12.39], [-2.49, 7.17, 12.41], [4.06, 2.02, 12.53], [4.91, 6.94, 12.62], [1.64, 2.31, 12.62], [-0.78, 2.61, 12.71], [2.49, 6.72, 12.83], [1.82, 9.12, 12.85], [5.65, 4.64, 12.92], [8.37, 1.02, 14.39], [2.38, 3.73, 14.46], [-0.9, 5.52, 14.48], [1.04, 0.95, 14.55], [-1.82, 7.83, 14.62], [4.72, 3.21, 14.62], [0.55, 8.24, 14.69], [5.5, 7.94, 14.76], [5.99, 1.17, 14.78], [1.45, 5.92, 14.85], [5.76, 4.56, 16.32], [1.45, 2.45, 16.4], [8.77, 2.27, 16.41], [2.72, 7.07, 16.53], [4.91, 0.0, 16.62], [-1.64, 4.63, 16.62], [3.82, 2.18, 16.71], [-2.23, 6.98, 16.84], [5.09, 6.81, 16.85], [0.78, 4.7, 16.92], [5.09, 3.34, 18.4], [0.55, 8.09, 18.47], [1.04, 1.32, 18.49], [5.99, 1.01, 18.56], [8.37, 1.42, 18.63], [1.82, 6.05, 18.63], [5.5, 8.3, 18.7], [7.44, 3.73, 18.77], [4.17, 5.53, 18.79], [-1.82, 8.23, 18.86], [0.87, 4.62, 20.33], [4.71, 0.13, 20.41], [4.04, 2.53, 20.4], [7.32, 6.65, 20.58], [1.63, 2.3, 20.65], [4.91, 6.97, 20.64], [2.5, 7.25, 20.69], [9.01, 2.07, 20.84], [-1.44, 4.5, 20.85], [-0.92, 9.24, 20.91], [1.83, 5.69, 22.4], [5.63, 8.32, 22.6], [5.65, 0.94, 22.52], [4.33, 5.61, 22.56], [4.75, 3.26, 22.59], [-1.82, 7.85, 22.7], [7.13, 3.65, 22.76], [2.31, 3.36, 22.75], [-0.56, 5.79, 22.85], [8.01, 1.28, 22.9], [2.54, 0.2, 24.02], [4.63, 7.07, 24.44], [2.32, 7.17, 24.12], [-0.37, 2.58, 24.23], [-1.54, 4.54, 24.57], [1.56, 9.27, 24.59], [7.09, 6.71, 24.82], [4.37, 2.57, 24.83], [1.83, 2.22, 24.72], [7.31, 0.13, 24.96], [6.73, 6.03, 38.55], [4.27, 6.03, 38.54], [5.09, 7.18, 36.38], [5.91, 4.87, 36.39], [6.73, 6.03, 34.23], [4.27, 6.03, 34.21], [5.1, 7.18, 32.05], [5.9, 4.86, 31.95], [6.76, 6.09, 29.77], [4.3, 5.97, 29.97], [4.91, 7.32, 27.79], [5.97, 4.93, 27.66], [1.82, 6.03, 38.55], [-0.63, 6.03, 38.54], [0.18, 7.18, 36.38], [1.0, 4.87, 36.39], [1.82, 6.03, 34.23], [-0.64, 6.03, 34.21], [0.21, 7.19, 32.04], [1.0, 4.86, 32.01], [1.83, 6.05, 29.79], [-0.62, 6.01, 29.97], [-0.15, 7.07, 27.78], [1.1, 4.83, 27.6], [5.09, 3.71, 38.55], [2.64, 3.71, 38.54], [3.45, 4.87, 36.38], [4.27, 2.55, 36.39], [5.09, 3.71, 34.23], [2.64, 3.71, 34.21], [3.45, 4.87, 32.06], [4.28, 2.56, 32.03], [5.04, 3.64, 29.68], [2.62, 3.75, 29.96], [3.56, 5.07, 27.63], [4.54, 2.89, 26.57], [8.37, 1.4, 38.55], [5.91, 1.4, 38.54], [6.73, 2.56, 36.38], [7.54, 0.24, 36.39], [8.36, 1.4, 34.23], [5.91, 1.4, 34.21], [6.73, 2.55, 32.05], [7.54, 0.24, 32.0], [8.29, 1.43, 29.69], [5.86, 1.37, 30.01], [6.94, 2.53, 27.81], [7.5, 0.33, 26.72], [0.19, 3.71, 38.55], [7.55, 3.71, 38.54], [-1.45, 4.87, 36.38], [-0.64, 2.55, 36.39], [0.18, 3.71, 34.23], [7.54, 3.71, 34.21], [-1.46, 4.88, 32.06], [-0.65, 2.57, 31.98], [0.19, 3.69, 29.78], [7.51, 3.77, 29.98], [-1.41, 4.78, 27.69], [-0.29, 2.41, 27.54], [3.46, 1.4, 38.55], [1.0, 1.4, 38.54], [1.82, 2.56, 36.38], [2.64, 0.24, 36.39], [3.45, 1.4, 34.23], [1.0, 1.4, 34.21], [1.81, 2.54, 32.04], [2.63, 0.23, 32.11], [3.37, 1.33, 29.92], [0.94, 1.39, 29.86], [2.28, 2.55, 27.82], [2.58, 0.15, 27.52], [3.46, 8.34, 38.55], [1.0, 8.34, 38.54], [5.09, 0.24, 36.38], [2.64, 7.18, 36.39], [3.45, 8.34, 34.23], [1.0, 8.34, 34.21], [5.09, 0.22, 32.06], [2.66, 7.18, 31.98], [3.52, 8.34, 29.69], [1.06, 8.34, 29.86], [4.97, 0.68, 27.79], [2.33, 7.4, 27.56], [-1.45, 8.34, 38.55], [5.91, 8.34, 38.54], [0.18, 0.24, 36.38], [-2.27, 7.18, 36.39], [-1.45, 8.34, 34.23], [5.91, 8.34, 34.21], [0.18, 0.27, 32.06], [-2.26, 7.2, 32.03], [-1.39, 8.38, 29.85], [5.96, 8.38, 30.01], [0.16, -0.09, 27.75], [-2.44, 7.05, 26.55]], "largest_force_eV_per_A": 0.077}, "run_times": ["structure search with the learned potential PET-MAD and D3 (196 atoms): 312 s on 16 vCPUs (AMD EPYC).", "r²SCAN+rVV10 potentials and edges of a bulk crystal in our DFT code (40 atoms): 14 s on 16 vCPUs (AMD EPYC).", "HSE06 band edges of a bulk crystal in our DFT code (40 atoms): 18 s on 60 vCPUs (AMD EPYC).", "r²SCAN+rVV10 relaxation of a slab in our DFT code, 5 runs (96 to 196 atoms): 53 to 1,298 s each on 16 vCPUs (AMD EPYC, Intel Xeon).", "r²SCAN+rVV10 single point of a slab in our DFT code, 2 runs (196 atoms): 254 to 294 s each on 60 vCPUs (AMD EPYC, Intel Xeon).", "r²SCAN+rVV10 single point of a slab in our DFT code, 3 runs (96 to 100 atoms): 78 to 268 s each on 16 vCPUs (AMD EPYC, Intel Xeon)."]}